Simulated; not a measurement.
{"series": "Thermal ALD on RuAl(110) from RuO4", "what_changes": "the co-reactant", "about": "These values are gathered from the members' own records, and the series may have further members that aren't given here. A pair of members is compared in the methods that have both. The methods disagree on it if two put it in opposite orders, each by more than any stated margin, and it's otherwise too close to tell if one is within that margin. Signs are counted likewise. A percentage is null where the mean size is within the margin. Agreement between methods doesn't show that they're right.", "quantities": [{"quantity": "the width of the film's window of self-limited growth up to 400 °C, in K (25 for each temperature in it)", "methods_and_checks": ["Our own mean-field simulations of thermal ALD on one face of the film, every 25 °C from 50 to 650 °C, with rate constants from plane-wave DFT: rev-vdW-DF2's structures and vibrations, and each functional's single points. Doses are 10 Pa of the precursor for 2 s and 100 Pa of each co-reactant for 10 s. optB88-vdW is close kin to rev-vdW-DF2, and RPBE has no dispersion, which can give a molecule a false barrier to landing. The model has only the film's own surface and buries free carbon only where a quantity says so, so it can miss the decomposition that ends a real window. It assumes that by-products never return, so that an uphill cycle can run, that a dose of Si or B limits itself, and that just one layer of a compound film can react in a cycle, and mixes freely. It also assumes that H and a co-reactant's own species don't crowd the precursor's, though in DFT's layers they do. Many windows rest on that, so a note gives rev-vdW-DF2's value with shared crowding where it differs. Each cycle has its own list of steps, whose choice can change a carbon-bearing precursor's growth hundreds of times, and decide whether there is any. A full layer can jam, since a step's products need their whole size in it, which can give a false lack of growth. Growth can be very sensitive to those sizes: making one residue 7% smaller cut one cycle's a hundredfold, and giving fragments that differ only in H their own sizes, in place of one, moved some onsets by over 200 K, in several functionals alike. Growth counts as the film's where it's near its composition, the precursor doesn't go on depositing with its residues, and no one foreign solid stays favoured, with over one atom a nm² of its foreign elements on the face, through all the doses (in unlimited growth, the precursor's) of the last cycle, or of most of the last ones where they swing. One usually is after some dose, so a real film may be impure. Growth doesn't count as self-limited where a longer dose of the precursor, or of a co-reactant with Al or Zn, was found to raise the deposit steeply, to several layers. All four functionals put every checked deposition from a halide, a carbonyl or RuO4 too far uphill, by about half of its enthalpy's mean size, so a lack of growth, or etching, may be false even where they agree. This model missed our pass mark against published processes (70% of each outcome right, and temperatures within 50 K, better than guessing their median and 75% in order). So did an earlier version, whose cases guided its changes. It ran at its own doses, on flat faces, and is fitted to no case, but wasn't built blind to any. Growth counted, self-limited or not, at any temperature that the paper tried, unless one foreign solid stayed favoured. The figures are rev-vdW-DF2's. Its new cases are too few for a pass. Of 6 processes that grew the metal, it grew it in 3, but all of those are just old cases with one more dose. In 6 that grew an oxide or a nitride, it grew no metal, but nothing else either. For 7 precursors, its temperatures of decomposition were a mean 219 K from the published ones (42% of the absolute temperature; +162 K with its sign), or 120 K (23%; +40 K) if their carbon can become graphite, against 85 K for guessing their median. Many of the published ones are only upper bounds, and one is disputed. On the old cases, which are no test of the changes, it grew the metal in 19 of the 24 that did (RPBE in 4, and rev-vdW-DF2 in 2 if every adsorbate crowds every other), and wrongly in 3 of the 11 that didn't. It was off by 78 K (16%; +58 K) in 18 lowest reported temperatures of growth, against 47 K for guessing, and by 267 K (50%; +255 K) in 8 of decomposition, or 126 K (24%; +37 K) with graphite, against 86 K. Temperatures outside 50 to 650 °C count as those ends, and without graphite 9 of the 15 precursors didn't decompose below 650 °C. Most of the processes that grew the metal burn the ligands of Ru, Rh or Ir, and none confirms the model's growth from a chloride, or of a silicide or an aluminide. The model also missed our pass mark on published processes for Co, Cu, Ni, Pt, W and four nitrides, with no silicide or aluminide among them. They were listed beforehand, but the model was then changed after runs on closely related cycles, and a few weren't calculated. In rev-vdW-DF2 it grew the metal in 13 of 15 that did (7 if every adsorbate crowds every other, and 4 in RPBE), though two of those were only a Cu precursor's own decomposition. The count stayed at 13 until more of nitrogen's steps were added, which made it 14, but that came after these results had been seen, so the gain is no test. It grew the metal in just 2 of 12 more that had been set aside as poorer tests. It grew a conducting nitride in 2 of 10 that did, and only from 450 °C. Of 28 that gave an oxide, another nitride or nothing, it wrongly grew the conductor in 11 (4 with that crowding), and nothing in 14. With O₂ or O₃ as the only co-reactant, all 12 processes of Co, Cu, Ni and W really gave oxides, but it gave the metal in 7. It was off by a mean 122 K (23% of the absolute temperature; +89 K with its sign) in 11 lowest reported temperatures of growth, most of all on the nitrides, against 79 K for guessing their median. In 11 temperatures of decomposition, many only bounds and none on Cu or Ni, it was off by 264 K (51%; +264 K), or 135 K (26%; +84 K) with graphite, against 66 K. Those figures count as 650 °C the 2 that didn't grow below that, and the 7 that didn't decompose (1 with graphite)."], "members": [{"member": "Al(C2H5)3", "note": "RuO3 leaves as fast as its vapour pressure in the model allows at 425 to 450 °C in rev-vdW-DF2; 625 to 650 °C in r²SCAN+rVV10; 450 to 475 and 525 °C in optB88-vdW. That rate is an upper bound, and the pressure can be several powers of ten off, so any etching, onset or end of growth there is unsure. Near or below the simulated amounts of O*, DFT's layers rebuild the face or react, so their saturation is unsure, and a real face may go on reacting.", "rev-vdW-DF2": 0.0, "r²SCAN+rVV10": 0.0, "optB88-vdW": 0.0, "RPBE": 0.0}, {"member": "Al(CH3)2Cl and then H2", "note": "RuO3 leaves as fast as its vapour pressure in the model allows at 425 to 450 °C in rev-vdW-DF2; 625 to 650 °C in r²SCAN+rVV10; 450 to 475 and 525 °C in optB88-vdW. That rate is an upper bound, and the pressure can be several powers of ten off, so any etching, onset or end of growth there is unsure. At 275, 400 and 500 °C in rev-vdW-DF2; 300 to 325 °C in r²SCAN+rVV10; 600 °C in optB88-vdW the cycles don't settle, but swing, and their mean is given. Such swings need the model's uniform layer, and may not be real. In rev-vdW-DF2 at 275 to 400 °C a dose converts or removes nearly all of the main solid in the one layer within reach, so with a deeper reach it might go on. Near or below the simulated amounts of O*, DFT's layers rebuild the face or react, so their saturation is unsure, and a real face may go on reacting.", "rev-vdW-DF2": 0.0, "r²SCAN+rVV10": 0.0, "optB88-vdW": 0.0, "RPBE": 0.0}, {"member": "Al(CH3)3", "note": "RuO3 leaves as fast as its vapour pressure in the model allows at 425 to 450 °C in rev-vdW-DF2; 625 to 650 °C in r²SCAN+rVV10; 450 to 475 and 525 °C in optB88-vdW. That rate is an upper bound, and the pressure can be several powers of ten off, so any etching, onset or end of growth there is unsure. Near or below the simulated amounts of O*, DFT's layers rebuild the face or react, so their saturation is unsure, and a real face may go on reacting.", "rev-vdW-DF2": 0.0, "r²SCAN+rVV10": 0.0, "optB88-vdW": 0.0, "RPBE": 0.0}, {"member": "Al(CH3)3 and then H2", "note": "RuO3 leaves as fast as its vapour pressure in the model allows at 425 to 450 °C in rev-vdW-DF2; 625 to 650 °C in r²SCAN+rVV10; 450 to 475 and 525 °C in optB88-vdW. That rate is an upper bound, and the pressure can be several powers of ten off, so any etching, onset or end of growth there is unsure. At 350 to 400 °C in rev-vdW-DF2; 250 to 325 °C in r²SCAN+rVV10; 375 to 400 °C in optB88-vdW the cycles don't settle, but swing, and their mean is given. Such swings need the model's uniform layer, and may not be real. In rev-vdW-DF2 at 300 to 400 °C a dose converts or removes nearly all of the main solid in the one layer within reach, so with a deeper reach it might go on. Near or below the simulated amounts of O*, DFT's layers rebuild the face or react, so their saturation is unsure, and a real face may go on reacting.", "rev-vdW-DF2": 0.0, "r²SCAN+rVV10": 0.0, "optB88-vdW": 0.0, "RPBE": 0.0}, {"member": "Al(CH3CH(CH2)CH3)3", "note": "RuO3 leaves as fast as its vapour pressure in the model allows at 425 to 450 °C in rev-vdW-DF2; 625 to 650 °C in r²SCAN+rVV10; 450 to 475 and 525 °C in optB88-vdW. That rate is an upper bound, and the pressure can be several powers of ten off, so any etching, onset or end of growth there is unsure. Near or below the simulated amounts of O*, DFT's layers rebuild the face or react, so their saturation is unsure, and a real face may go on reacting.", "rev-vdW-DF2": 0.0, "r²SCAN+rVV10": 0.0, "optB88-vdW": 0.0, "RPBE": 0.0}, {"member": "Al(N(CH3)2)3 and then H2", "note": "RuO3 leaves as fast as its vapour pressure in the model allows at 425 to 450 °C in rev-vdW-DF2; 625 to 650 °C in r²SCAN+rVV10; 450 to 475 and 525 °C in optB88-vdW. That rate is an upper bound, and the pressure can be several powers of ten off, so any etching, onset or end of growth there is unsure. Near or below the simulated amounts of O*, DFT's layers rebuild the face or react, so their saturation is unsure, and a real face may go on reacting.", "rev-vdW-DF2": 0.0, "r²SCAN+rVV10": 0.0, "optB88-vdW": 0.0, "RPBE": 0.0}, {"member": "AlCl3 and then H2", "note": "RuO3 leaves as fast as its vapour pressure in the model allows at 425 to 450 °C in rev-vdW-DF2; 625 to 650 °C in r²SCAN+rVV10; 450 to 475 and 525 °C in optB88-vdW. That rate is an upper bound, and the pressure can be several powers of ten off, so any etching, onset or end of growth there is unsure. Near or below the simulated amounts of O*, DFT's layers rebuild the face or react, so their saturation is unsure, and a real face may go on reacting.", "rev-vdW-DF2": 0.0, "r²SCAN+rVV10": 0.0, "optB88-vdW": 0.0, "RPBE": 0.0}, {"member": "AlH(CH3)2", "note": "RuO3 leaves as fast as its vapour pressure in the model allows at 425 to 475 °C in rev-vdW-DF2; 625 to 650 °C in r²SCAN+rVV10; 450 to 475 and 525 °C in optB88-vdW. That rate is an upper bound, and the pressure can be several powers of ten off, so any etching, onset or end of growth there is unsure. At 375 °C in rev-vdW-DF2; 325 °C in r²SCAN+rVV10, where no growth is given, Ru starts to deposit within 200 more cycles, though perhaps not as the pure film. A functional was run so long at one temperature at most, so growth may start late at others too. Near or below the simulated amounts of O*, DFT's layers rebuild the face or react, so their saturation is unsure, and a real face may go on reacting.", "rev-vdW-DF2": 0.0, "r²SCAN+rVV10": 0.0, "optB88-vdW": 0.0, "RPBE": 0.0}, {"member": "AlH3(N(CH3)3)", "note": "RuO3 leaves as fast as its vapour pressure in the model allows at 425 to 450 °C in rev-vdW-DF2; 625 to 650 °C in r²SCAN+rVV10; 450 to 475 and 525 °C in optB88-vdW. That rate is an upper bound, and the pressure can be several powers of ten off, so any etching, onset or end of growth there is unsure. In rev-vdW-DF2 at 300 to 400 °C a dose converts or removes nearly all of the main solid in the one layer within reach, so with a deeper reach it might go on. Near or below the simulated amounts of O*, DFT's layers rebuild the face or react, so their saturation is unsure, and a real face may go on reacting.", "rev-vdW-DF2": 0.0, "r²SCAN+rVV10": 0.0, "optB88-vdW": 0.0, "RPBE": 0.0}], "agreement": {"margin": 25.0, "all methods but RPBE": {"on_each_member's_sign": {"agree": 0, "disagree": 0, "too_close_to_tell": 9}, "on_each_pair's_order": {"agree": 0, "disagree": 0, "too_close_to_tell": 36}}, "all methods": {"on_each_member's_sign": {"agree": 0, "disagree": 0, "too_close_to_tell": 9}, "on_each_pair's_order": {"agree": 0, "disagree": 0, "too_close_to_tell": 36}}, "r²SCAN+rVV10 against rev-vdW-DF2": {"on_each_member's_sign": {"agree": 0, "disagree": 0, "too_close_to_tell": 9}, "on_each_pair's_order": {"agree": 0, "disagree": 0, "too_close_to_tell": 36}, "mean_difference": 0.0, "mean_absolute_difference_as_percent_of_the_mean_size": null, "mean_absolute_difference_in_changes_between_members_as_percent_of_their_mean_size": null}, "optB88-vdW against rev-vdW-DF2": {"on_each_member's_sign": {"agree": 0, "disagree": 0, "too_close_to_tell": 9}, "on_each_pair's_order": {"agree": 0, "disagree": 0, "too_close_to_tell": 36}, "mean_difference": 0.0, "mean_absolute_difference_as_percent_of_the_mean_size": null, "mean_absolute_difference_in_changes_between_members_as_percent_of_their_mean_size": null}, "RPBE against rev-vdW-DF2": {"on_each_member's_sign": {"agree": 0, "disagree": 0, "too_close_to_tell": 9}, "on_each_pair's_order": {"agree": 0, "disagree": 0, "too_close_to_tell": 36}, "mean_difference": 0.0, "mean_absolute_difference_as_percent_of_the_mean_size": null, "mean_absolute_difference_in_changes_between_members_as_percent_of_their_mean_size": null}}}]}